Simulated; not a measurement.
{"material": "I4/m Ga₂Te₅(100) on Pnnm Bi₂O₂S(021)", "family": "junctions of semiconductors and insulators", "design": {"substrate": "Bi2O2S", "film": "Ga2Te5", "fit": 1}, "method": "One abrupt interface between two stoichiometric slabs in vacuum, at 0 K, with the film strained to the substrate. Indices are on the axes of each space group's standard setting. Each crystal was relaxed beforehand in r²SCAN+rVV10 in VASP. The learned potential PET-MAD ranked its faces and endings, and with D3 chose the arrangement, and but for magnetic metals and some other magnets set the film's thinning and inner displacements and each slab's far face, which DFT holds as they are. r²SCAN+rVV10 in our DFT code (PAW, 480 eV, dipole correction) relaxed up to 6 Å on each side of the interface, and the same atoms of each slab alone, for up to three pairs of endings. The values are those of the pair with the highest work of separation less the cost of its two cuts, which is the potential's less what the bare slabs gain in DFT. Band edges are those of the unstrained bulk crystals in HSE06, plus any spin–orbit shift, lined up by the atoms' potentials in each slab's middle, and followed to the interface along any field there. The spin–orbit shifts of Bi₂O₂S and Ga₂Te₅ are HSE06's own, on that build. They're how far the whole zone's edges move, against the mean potential, when the coupling is turned on.", "check_against_measurements": {"summary": "The valence offsets were compared with published measurements on 103 pairs, whatever face was measured, and the conduction offsets on 40, many of them derived from measured gaps. They were 0.91 and 0.93 eV off (root mean square). Half of the valence offsets were within 0.38 eV, but 19 missed by over 1 eV, and the worst by 3.9 eV. Sorted afterwards, those with a face that is said to be made neutral by a partly filled plane, or with a warning of a field, did no better than predicting no change, and those with a gap of over 6 eV were about 1.2 eV off. The work and the dipole are unchecked. About a fifth of the library was added after this comparison: most of its magnets, ordered alloys and semimetals, every crystal of over 24 atoms, and those with Pr, Nd or a noble gas.", "properties": {"valence offset": {"bar": "missed, with a mean error in a change of 0.92 eV, against a bar of 0.35 and 1.76 for predicting no change", "least_change_taken_as_resolved": "0.95 eV"}, "conduction offset": {"bar": "missed, with a mean error in a change of 0.70 eV, against a bar of 0.35 and 1.42 for predicting no change", "least_change_taken_as_resolved": "0.95 eV"}}}, "warnings": ["Nothing tests how far the two crystals would react in time, or whether this interface could be grown. Other faces, endings or oxygen contents can give very different values."], "caution": "Some of these results are doubtful; see the notes after them.", "substrate": {"formula": "Bi2O2S", "space_group": "Pnnm", "lattice_lengths_A": [3.871, 11.922, 3.836], "face": "(021)", "cells_in_the_ending": 1, "outer_planes_before_relaxing": "Bi, O₂S at 0.7 Å, Bi₂ at 1.5 Å, O₂S at 2.3 Å (the cut goes through a plane of Bi₂, and leaves it partly filled, with Bi)", "on_the_relaxed_bare_face": "each element's outermost atom lies at a depth of 0.0 Å for Bi, 0.4 Å for O and 0.6 Å for S", "hse06_gap_eV": 1.23, "r2scan_rvv10_gap_without_spin_orbit_coupling_eV": 1.17, "spin_orbit_coupling_included": true, "bare_ionisation_energy_eV": 5.45, "bare_electron_affinity_eV": 4.22}, "film": {"formula": "Ga2Te5", "space_group": "I4/m", "lattice_lengths_A": [8.016, 8.016, 6.861], "face": "(100)", "cells_in_the_ending": 1, "outer_planes_before_relaxing": "Te₂, Ga₂Te at 1.5 Å, Te₂ at 2.9 Å", "on_the_relaxed_bare_face": "each element's outermost atom lies at a depth of 0.0 Å for Te and 1.4 Å for Ga", "note": "The lattice lengths are the unstrained crystal's, and the bare levels the strained film's.", "hse06_gap_eV": 1.44, "r2scan_rvv10_gap_without_spin_orbit_coupling_eV": 1.18, "spin_orbit_coupling_included": true, "bare_ionisation_energy_eV": 5.9, "bare_electron_affinity_eV": 4.46}, "fit": "2 cells of Ga₂Te₅(100) on 2 of Bi₂O₂S(021), with [010] along [100], in 109.7 Å² and 224 atoms; the film is strained by +3.3% and −3.4% in the plane and −0.2% along its normal", "values": {"valence_offset_eV": -0.57, "conduction_offset_eV": -0.36, "work_of_separation_J_per_m2": 0.21, "shortest_distance_across_A": 3.37, "interface_dipole_eV": -0.12, "alignment": "staggered (type II), with the lower conduction edge in Ga₂Te₅ and the higher valence edge in Bi₂O₂S"}, "standard_errors": {}, "definitions": {"valence_offset_eV": "The film's valence edge less the substrate's.", "conduction_offset_eV": "The film's conduction edge less the substrate's.", "work_of_separation_J_per_m2": "The energy to part the interface into two relaxed slabs, with the film still strained.", "shortest_distance_across_A": "The shortest distance between an atom of the substrate and one of the film.", "interface_dipole_eV": "How far joining raises the film's levels against the substrate's, from where a common vacuum level puts them."}, "search": ["the learned potential PET-MAD, with D3's dispersion, relaxed 32 placings, and has a work of separation of 0.26 J/m² for this one", "Bi₂O₂S ends, before relaxing and in one cell of its face, in Bi, O₂S at 0.7 Å, Bi₂ at 1.5 Å, O₂S at 2.3 Å (the cut goes through a plane of Bi₂, and leaves it partly filled, with Bi)", "Ga₂Te₅ ends, before relaxing and in one cell of its face, in Te₂, Ga₂Te at 1.5 Å, Te₂ at 2.9 Å"], "other_endings": [], "bonding": "shortest distance across 3.37 Å (Te–O, the film's atom first); contacts within 1.17 times their covalent radii and 0.7 Å of both atoms' shortest: none", "structure": {"cell_A": [[7.741, 0.0, 0.0], [0.0, 14.176, 0.0], [0.0, 0.0, 60.48]], "symbols": "Bi O S O Bi Bi O S O Bi Bi O S O Bi Bi O S O Bi Bi O S O Bi Bi O S O Bi Bi O S O Bi Bi O S O Bi Bi O S O Bi Bi O S O Bi Bi O S O Bi Bi O S O Bi Bi O S O Bi Bi O S O Bi Bi O S O Bi Bi O S O Bi Bi O S O Bi Bi O S O Bi Bi O S O Bi Bi O S O Bi Bi O S O Bi Bi O S O Bi Bi O S O Bi Bi O S O Bi Bi O S O Bi Bi O S O Bi Bi O S O Bi Bi O S O Bi Te Te Ga Ga Te Te Te Te Te Ga Ga Te Te Te Te Te Ga Ga Te Te Te Te Te Ga Ga Te Te Te Te Te Ga Ga Te Te Te Te Te Ga Ga Te Te Te Te Te Ga Ga Te Te Te Te Te Ga Ga Te Te Te Te Te Ga Ga Te Te Te Te Te Ga Ga Te Te Te Te Te Ga Ga Te Te Te Te Te Ga Ga Te Te Te", "substrate_atoms": 140, "positions_from_the_learned_potential_A": [[0.03, 5.68, 6.6], [2.13, 4.41, 7.0], [2.17, 7.66, 7.23], [1.7, 11.39, 7.31], [3.38, 10.32, 8.01], [1.69, 13.44, 8.21], [3.65, 12.47, 8.83], [0.04, 1.79, 8.91], [0.18, 5.29, 8.71], [2.15, 3.99, 9.11], [0.27, 7.28, 9.8], [2.17, 6.3, 10.48], [2.08, 9.87, 10.38], [1.72, 13.4, 10.4], [3.58, 12.42, 11.17], [1.51, 1.49, 11.38], [3.65, 0.26, 12.06], [0.0, 3.8, 12.07], [0.22, 7.33, 12.07], [2.25, 6.27, 12.75], [0.31, 9.45, 12.99], [2.16, 8.39, 13.67], [1.94, 11.92, 13.68], [1.71, 1.28, 13.68], [3.56, 0.22, 14.37], [1.62, 3.4, 14.6], [3.65, 2.34, 15.29], [0.0, 5.87, 15.29], [0.22, 9.41, 15.3], [2.25, 8.35, 15.98], [0.31, 11.53, 16.22], [2.16, 10.46, 16.9], [1.94, 14.0, 16.9], [1.71, 3.36, 16.91], [3.56, 2.3, 17.59], [1.62, 5.48, 17.83], [3.65, 4.41, 18.51], [0.0, 7.95, 18.52], [0.22, 11.49, 18.52], [2.25, 10.42, 19.21], [0.31, 13.6, 19.44], [2.16, 12.54, 20.12], [1.94, 1.9, 20.13], [1.71, 5.43, 20.14], [3.56, 4.37, 20.82], [1.62, 7.55, 21.05], [3.65, 6.49, 21.74], [0.0, 10.03, 21.74], [0.22, 13.56, 21.75], [2.25, 12.5, 22.43], [0.31, 1.5, 22.67], [2.17, 0.43, 23.3], [1.91, 4.03, 23.26], [1.72, 7.5, 23.32], [3.47, 6.29, 24.05], [1.63, 9.52, 24.24], [3.66, 8.53, 25.0], [0.17, 12.07, 25.0], [0.24, 1.49, 24.93], [2.28, 0.41, 25.62], [0.31, 3.61, 26.15], [2.17, 2.47, 26.59], [1.85, 6.11, 26.42], [1.69, 9.45, 26.57], [3.61, 8.36, 27.18], [1.49, 11.51, 27.4], [3.57, 10.49, 28.12], [0.1, 0.08, 27.99], [0.27, 3.32, 28.3], [2.37, 2.17, 28.74], [3.9, 5.68, 6.6], [6.0, 4.41, 7.0], [6.04, 7.66, 7.23], [5.57, 11.39, 7.31], [7.25, 10.32, 8.01], [5.56, 13.44, 8.21], [7.52, 12.47, 8.83], [3.92, 1.79, 8.91], [4.05, 5.29, 8.71], [6.02, 3.99, 9.11], [4.14, 7.28, 9.8], [6.04, 6.3, 10.48], [5.95, 9.87, 10.38], [5.59, 13.4, 10.4], [7.45, 12.42, 11.17], [5.38, 1.49, 11.38], [7.52, 0.26, 12.06], [3.87, 3.8, 12.07], [4.09, 7.33, 12.07], [6.12, 6.27, 12.75], [4.18, 9.45, 12.99], [6.03, 8.39, 13.67], [5.81, 11.92, 13.68], [5.58, 1.28, 13.68], [7.43, 0.22, 14.37], [5.49, 3.4, 14.6], [7.52, 2.34, 15.29], [3.87, 5.87, 15.29], [4.09, 9.41, 15.3], [6.12, 8.35, 15.98], [4.18, 11.53, 16.22], [6.03, 10.46, 16.9], [5.81, 14.0, 16.9], [5.58, 3.36, 16.91], [7.43, 2.3, 17.59], [5.49, 5.48, 17.83], [7.52, 4.41, 18.51], [3.87, 7.95, 18.52], [4.09, 11.49, 18.52], [6.12, 10.42, 19.21], [4.18, 13.6, 19.44], [6.03, 12.54, 20.12], [5.81, 1.9, 20.13], [5.58, 5.43, 20.14], [7.43, 4.37, 20.82], [5.49, 7.55, 21.05], [7.52, 6.49, 21.74], [3.87, 10.03, 21.74], [4.09, 13.56, 21.75], [6.12, 12.5, 22.43], [4.18, 1.5, 22.67], [6.05, 0.43, 23.29], [5.79, 4.02, 23.26], [5.59, 7.51, 23.33], [7.35, 6.31, 24.06], [5.52, 9.52, 24.26], [7.51, 8.54, 24.99], [4.03, 12.08, 25.03], [4.11, 1.46, 24.92], [6.11, 0.42, 25.63], [4.21, 3.71, 26.19], [6.04, 2.5, 26.6], [5.72, 6.1, 26.45], [5.56, 9.46, 26.61], [7.49, 8.41, 27.23], [5.32, 11.51, 27.5], [7.49, 10.52, 28.1], [4.0, 0.12, 28.05], [4.05, 3.46, 28.3], [6.3, 2.06, 28.81], [3.65, 1.32, 53.88], [0.92, 11.95, 53.88], [2.3, 13.66, 52.53], [2.29, 3.14, 52.53], [6.2, 1.32, 52.22], [3.86, 4.86, 51.18], [1.16, 1.32, 50.89], [7.62, 11.96, 50.01], [4.83, 1.32, 49.8], [6.4, 3.08, 48.51], [6.38, 13.72, 48.49], [2.53, 11.94, 48.49], [0.11, 1.31, 47.16], [5.12, 11.93, 46.98], [3.79, 1.33, 46.01], [1.05, 11.95, 45.84], [2.53, 13.71, 44.51], [2.51, 3.09, 44.49], [6.4, 1.31, 44.49], [3.98, 11.94, 43.16], [1.25, 1.29, 42.98], [7.66, 11.96, 42.01], [4.92, 1.32, 41.84], [6.4, 3.08, 40.51], [6.38, 13.72, 40.49], [2.53, 11.94, 40.49], [0.11, 1.31, 39.15], [5.12, 11.93, 38.98], [3.79, 1.33, 38.01], [1.05, 11.95, 37.84], [2.53, 13.71, 36.51], [2.51, 3.09, 36.49], [6.4, 1.31, 36.49], [4.04, 11.94, 35.14], [1.29, 1.3, 35.0], [7.72, 11.88, 34.04], [4.97, 1.3, 33.79], [6.57, 3.12, 32.67], [6.54, 13.74, 32.49], [2.62, 11.95, 32.73], [0.36, 1.39, 31.46], [5.27, 11.99, 30.99], [3.65, 8.4, 53.88], [0.92, 4.86, 53.88], [2.3, 6.58, 52.53], [2.29, 10.23, 52.53], [6.2, 8.4, 52.22], [3.86, 11.95, 51.18], [1.16, 8.41, 50.89], [7.62, 4.87, 50.01], [4.83, 8.41, 49.8], [6.4, 10.17, 48.51], [6.38, 6.63, 48.49], [2.53, 4.85, 48.49], [0.11, 8.4, 47.16], [5.12, 4.84, 46.98], [3.79, 8.42, 46.01], [1.05, 4.86, 45.84], [2.53, 6.62, 44.51], [2.51, 10.18, 44.49], [6.4, 8.4, 44.49], [3.98, 4.85, 43.16], [1.25, 8.38, 42.98], [7.66, 4.88, 42.01], [4.92, 8.41, 41.84], [6.4, 10.17, 40.51], [6.38, 6.63, 40.49], [2.53, 4.85, 40.49], [0.11, 8.4, 39.15], [5.12, 4.84, 38.98], [3.79, 8.42, 38.01], [1.05, 4.86, 37.84], [2.53, 6.62, 36.51], [2.51, 10.18, 36.49], [6.4, 8.4, 36.49], [4.07, 4.85, 35.17], [1.3, 8.39, 34.97], [0.02, 4.96, 34.17], [5.06, 8.42, 33.73], [6.59, 10.11, 32.32], [6.61, 6.68, 32.43], [2.67, 4.88, 32.75], [0.24, 8.36, 30.99], [5.29, 4.82, 31.1]], "relaxed_positions_A": [[0.03, 5.68, 6.6], [2.13, 4.41, 7.0], [2.17, 7.66, 7.23], [1.7, 11.39, 7.31], [3.38, 10.32, 8.01], [1.69, 13.44, 8.21], [3.65, 12.47, 8.83], [0.04, 1.79, 8.91], [0.18, 5.29, 8.71], [2.15, 3.99, 9.11], [0.27, 7.28, 9.8], [2.17, 6.3, 10.48], [2.08, 9.87, 10.38], [1.72, 13.4, 10.4], [3.58, 12.42, 11.17], [1.51, 1.49, 11.38], [3.65, 0.26, 12.06], [0.0, 3.8, 12.07], [0.22, 7.33, 12.07], [2.25, 6.27, 12.75], [0.31, 9.45, 12.99], [2.16, 8.39, 13.67], [1.94, 11.92, 13.68], [1.71, 1.28, 13.68], [3.56, 0.22, 14.37], [1.62, 3.4, 14.6], [3.65, 2.34, 15.29], [0.0, 5.87, 15.29], [0.22, 9.41, 15.3], [2.25, 8.35, 15.98], [0.31, 11.53, 16.22], [2.16, 10.46, 16.9], [1.94, 14.0, 16.9], [1.71, 3.36, 16.91], [3.56, 2.3, 17.59], [1.62, 5.48, 17.83], [3.65, 4.41, 18.51], [0.0, 7.95, 18.52], [0.22, 11.49, 18.52], [2.25, 10.42, 19.21], [0.31, 13.6, 19.44], [2.16, 12.54, 20.12], [1.94, 1.9, 20.13], [1.71, 5.43, 20.14], [3.56, 4.37, 20.82], [1.62, 7.55, 21.05], [3.65, 6.49, 21.74], [0.0, 10.03, 21.74], [0.22, 13.56, 21.75], [2.25, 12.5, 22.43], [0.31, 1.5, 22.67], [2.17, 0.43, 23.31], [1.9, 4.04, 23.29], [1.73, 7.49, 23.34], [3.48, 6.28, 24.02], [1.65, 9.51, 24.23], [3.66, 8.54, 25.01], [0.15, 12.06, 25.07], [0.25, 1.46, 24.92], [2.22, 0.46, 25.6], [0.32, 3.75, 26.25], [2.15, 2.5, 26.63], [1.85, 6.11, 26.48], [1.72, 9.47, 26.59], [3.64, 8.43, 27.19], [1.46, 11.53, 27.41], [3.64, 10.5, 28.15], [0.16, 0.14, 28.08], [0.24, 3.39, 28.36], [2.33, 2.16, 28.76], [3.9, 5.68, 6.6], [6.0, 4.41, 7.0], [6.04, 7.66, 7.23], [5.57, 11.39, 7.31], [7.25, 10.32, 8.01], [5.56, 13.44, 8.21], [7.52, 12.47, 8.83], [3.92, 1.79, 8.91], [4.05, 5.29, 8.71], [6.02, 3.99, 9.11], [4.14, 7.28, 9.8], [6.04, 6.3, 10.48], [5.95, 9.87, 10.38], [5.59, 13.4, 10.4], [7.45, 12.42, 11.17], [5.38, 1.49, 11.38], [7.52, 0.26, 12.06], [3.87, 3.8, 12.07], [4.09, 7.33, 12.07], [6.12, 6.27, 12.75], [4.18, 9.45, 12.99], [6.03, 8.39, 13.67], [5.81, 11.92, 13.68], [5.58, 1.28, 13.68], [7.43, 0.22, 14.37], [5.49, 3.4, 14.6], [7.52, 2.34, 15.29], [3.87, 5.87, 15.29], [4.09, 9.41, 15.3], [6.12, 8.35, 15.98], [4.18, 11.53, 16.22], [6.03, 10.46, 16.9], [5.81, 14.0, 16.9], [5.58, 3.36, 16.91], [7.43, 2.3, 17.59], [5.49, 5.48, 17.83], [7.52, 4.41, 18.51], [3.87, 7.95, 18.52], [4.09, 11.49, 18.52], [6.12, 10.42, 19.21], [4.18, 13.6, 19.44], [6.03, 12.54, 20.12], [5.81, 1.9, 20.13], [5.58, 5.43, 20.14], [7.43, 4.37, 20.82], [5.49, 7.55, 21.05], [7.52, 6.49, 21.74], [3.87, 10.03, 21.74], [4.09, 13.56, 21.75], [6.12, 12.5, 22.43], [4.18, 1.5, 22.67], [6.04, 0.43, 23.31], [5.77, 4.04, 23.28], [5.59, 7.49, 23.34], [7.35, 6.29, 24.03], [5.52, 9.51, 24.24], [7.53, 8.54, 25.0], [4.01, 12.07, 25.07], [4.11, 1.48, 24.94], [6.12, 0.45, 25.6], [4.21, 3.7, 26.2], [6.04, 2.49, 26.62], [5.75, 6.08, 26.48], [5.59, 9.47, 26.59], [7.51, 8.41, 27.2], [5.34, 11.53, 27.43], [7.5, 10.52, 28.14], [4.03, 0.15, 28.19], [4.09, 3.41, 28.32], [6.19, 2.09, 28.78], [3.66, 1.34, 53.94], [0.93, 11.97, 53.93], [2.3, 13.69, 52.58], [2.3, 3.17, 52.58], [6.2, 1.34, 52.28], [3.87, 4.88, 51.23], [1.17, 1.34, 50.95], [7.63, 11.98, 50.06], [4.84, 1.34, 49.86], [6.41, 3.1, 48.56], [6.38, 13.74, 48.54], [2.53, 11.97, 48.54], [0.12, 1.33, 47.21], [5.13, 11.95, 47.03], [3.8, 1.36, 46.06], [1.06, 11.97, 45.89], [2.54, 13.74, 44.56], [2.51, 3.11, 44.54], [6.4, 1.33, 44.54], [3.99, 11.96, 43.21], [1.26, 1.32, 43.03], [7.67, 11.99, 42.06], [4.93, 1.34, 41.89], [6.41, 3.1, 40.56], [6.38, 13.74, 40.54], [2.53, 11.97, 40.54], [0.12, 1.33, 39.21], [5.13, 11.95, 39.03], [3.8, 1.36, 38.06], [1.06, 11.97, 37.89], [2.54, 13.74, 36.56], [2.51, 3.11, 36.54], [6.4, 1.33, 36.54], [4.05, 11.96, 35.19], [1.28, 1.32, 35.05], [7.72, 11.91, 34.1], [4.98, 1.33, 33.88], [6.58, 3.11, 32.66], [6.54, 13.76, 32.55], [2.7, 11.98, 32.77], [0.38, 1.37, 31.51], [5.23, 12.02, 31.06], [3.66, 8.43, 53.94], [0.93, 4.88, 53.93], [2.3, 6.6, 52.58], [2.3, 10.25, 52.58], [6.2, 8.43, 52.28], [3.87, 11.97, 51.23], [1.17, 8.43, 50.95], [7.63, 4.89, 50.06], [4.84, 8.43, 49.86], [6.41, 10.19, 48.56], [6.38, 6.66, 48.54], [2.53, 4.88, 48.54], [0.12, 8.42, 47.21], [5.13, 4.86, 47.03], [3.8, 8.44, 46.06], [1.06, 4.89, 45.89], [2.54, 6.65, 44.56], [2.51, 10.2, 44.54], [6.4, 8.42, 44.54], [3.99, 4.88, 43.21], [1.26, 8.4, 43.03], [7.67, 4.9, 42.06], [4.93, 8.43, 41.89], [6.41, 10.19, 40.56], [6.38, 6.66, 40.54], [2.53, 4.88, 40.54], [0.12, 8.42, 39.21], [5.13, 4.86, 39.03], [3.8, 8.44, 38.06], [1.06, 4.89, 37.89], [2.54, 6.65, 36.56], [2.51, 10.2, 36.54], [6.4, 8.42, 36.54], [4.07, 4.87, 35.22], [1.29, 8.41, 35.02], [0.01, 4.96, 34.19], [5.05, 8.43, 33.83], [6.57, 10.14, 32.39], [6.61, 6.7, 32.49], [2.73, 4.89, 32.79], [0.2, 8.39, 31.05], [5.25, 4.86, 31.13]], "largest_force_eV_per_A": 0.071}, "notes_on_the_results": {"warnings": ["Bi₂O₂S's bare levels, and so the dipole, are those of its partly filled plane, and may be far from a real surface's. So may the line-up, where the crystals hardly bond.", "The comparison with measurements had no search of the whole zone, and took every spin–orbit shift from r²SCAN, so it doesn't test how the edges of Bi₂O₂S and Ga₂Te₅ are found here."]}, "run_times": ["structure search with the learned potential PET-MAD and D3 (224 atoms): 469 s on 16 vCPUs (Intel Xeon).", "r²SCAN+rVV10 potentials and edges of a bulk crystal in our DFT code, 2 runs (7 to 10 atoms): 5 to 7 s each on 16 vCPUs (AMD EPYC, Intel Xeon).", "HSE06 band edges of a bulk crystal in our DFT code, 2 runs (7 to 10 atoms): 8 to 12 s each on 16 vCPUs (AMD EPYC).", "r²SCAN+rVV10 relaxation of a slab in our DFT code, 3 runs (84 to 224 atoms): 141 to 732 s each on 16 vCPUs (Intel Xeon).", "r²SCAN+rVV10 single point of a slab in our DFT code (224 atoms): 267 s on 60 vCPUs (Intel Xeon).", "r²SCAN+rVV10 single point of a slab in our DFT code, 2 runs (84 to 140 atoms): 204 to 213 s each on 16 vCPUs (Intel Xeon).", "HSE06 band edges of Bi₂O₂S, at listed points and over the zone, in our DFT code (10 atoms): 16 s on 16 vCPUs (AMD EPYC).", "HSE06 band edges of Bi₂O₂S over the zone, without and with spin–orbit coupling, each started from r²SCAN, in our DFT code (10 atoms): 203 s on 16 vCPUs (Intel Xeon).", "HSE06 band edges of Ga₂Te₅, at listed points and over the zone, in our DFT code (7 atoms): 18 s on 16 vCPUs (Intel Xeon).", "HSE06 band edges of Ga₂Te₅ over the zone, without and with spin–orbit coupling, each started from r²SCAN, in our DFT code (7 atoms): 91 s on 16 vCPUs (Intel Xeon)."]}